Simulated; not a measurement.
{"property": "segregation of a dopant, solute or vacancy to a planar fault", "host": "Ge", "host_structure": "diamond-cubic", "fault": "coherent twin boundary on (1 1 1)", "guest": "interstitial Ag, at a charge of +1", "series": ["Interstitials at the coherent twin boundary on (1 1 1) in diamond-cubic Ge"], "definition": "A segregation energy is that of the cell with the guest at a site, less that with it at the reference, 6.2 Å from the fault's middle. A negative one means that the fault binds the guest. The cell has a uniform background of opposite charge, and no free carriers. The record is for this charge alone, which needn't be the stable one.", "method": "r²SCAN in VASP 6.6.1, with plane waves and PAW, in a fixed periodic cell of 240 sites, in which the faults lie 16 Å apart and the guest 13.9 Å from its images. The learned potential PET-MAD, which knows no charge, relaxed 17 starts, in the empty spheres and bonds near the fault and far from it. r²SCAN relaxed every atom from 16 starts, among them the potential's lowest forms, shaken and without symmetry. It took the PAW files Ge and Ag, and our own optimiser moved the atoms. Any Bader charges are critic2's, on VASP's grid, and any moments are within the PAW spheres. The plane waves had a cutoff of 350 eV, with Gaussian smearing of 0.01 eV, and energies are taken to zero width. The k-mesh was 2×2×1, shifted off Γ. Each final structure was run with and without spin, unless it had closed shells and a gap of over 0.4 eV, and the lower state kept. HSE06 and PBEsol repeated the main sites as single points on r²SCAN's structures, at 350 and 350 eV. The structures were scaled by 1.004 for PBEsol, which brings the pure host to that functional's own volume. HSE06 began from r²SCAN's spin, at the one k-point (¼, ¼, ¼) and with a coarser grid for the orbitals, and its energies add r²SCAN's change from those to its own mesh and grid. There is no spin–orbit coupling, and no vibration or temperature. Neighbours are listed out to 3.00 Å, or to 1.22 times the nearest one's distance if that is more. The clean fault's and the perfect crystal's values are from smaller cells, with their own meshes and cutoffs. VASP's warning BRMIX is harmless where it comes from starting a charged cell with neutral atoms' densities.", "known_errors": "No segregation energy has been checked against a measurement. Wider or longer cells moved ten guests' energies by 0.003 eV (3%) on average, and at most by 0.019. A search with about three times the starts, and harder shakes, changed one of 32 cases drawn at random by over 0.01 eV: an interstitial H, by 0.08. None of those guests had a lone pair. Any checks and tests that are quoted were made in another program, our DFT code, on like cells. On 33 cases in semiconductors, the two programs' segregation energies differed on average by 0.005 eV (2%) in r²SCAN and 0.004 (2%) in HSE06, and at most by 0.04 of 1.5 eV.", "segregation_energy_on_the_lowest_site_found_in_the_fault's_own_layers_eV": {"r2SCAN": -0.235, "HSE06": -0.226, "PBEsol": -0.167}, "agreement": "The methods agree on the sign. They span 0.068, or 32% of their mean size.", "sites": [{"height_ang": 0.0, "segregation_energy_eV": {"r2SCAN": -0.235, "HSE06": -0.226, "PBEsol": -0.167}, "r2SCAN": {"neighbours_ang": "5 Ge at 2.713, 1 Ge at 2.717, 4 Ge at 3.143, 2 Ge at 3.149", "bader_charge_e": 0.2, "gap_on_a_mesh_that_misses_the_band_edges_eV": 0.54}}, {"height_ang": 2.9, "segregation_energy_eV": {"r2SCAN": -0.029}, "r2SCAN": {"neighbours_ang": "1 Ge at 2.594, 3 Ge at 2.603, 3 Ge at 2.889, 3 Ge at 2.908", "bader_charge_e": 0.1, "gap_on_a_mesh_that_misses_the_band_edges_eV": 0.74}}, {"height_ang": 3.7, "segregation_energy_eV": {"r2SCAN": -0.021}, "r2SCAN": {"neighbours_ang": "4 Ge at 2.602, 3 Ge at 2.893, 3 Ge at 2.900", "bader_charge_e": 0.1, "gap_on_a_mesh_that_misses_the_band_edges_eV": 0.8}}, {"height_ang": -6.17, "role": "the reference", "stands_at_eV": 0.0, "r2SCAN": {"neighbours_ang": "1 Ge at 2.597, 2 Ge at 2.603, 1 Ge at 2.607, 2 Ge at 2.886, 1 Ge at 2.895, 1 Ge at 2.901, 2 Ge at 2.907", "bader_charge_e": 0.1, "gap_on_a_mesh_that_misses_the_band_edges_eV": 0.8}}, {"height_ang": -6.97, "segregation_energy_eV": {"r2SCAN": 0.002}, "r2SCAN": {"neighbours_ang": "4 Ge at 2.602, 6 Ge at 2.897", "bader_charge_e": 0.1, "gap_on_a_mesh_that_misses_the_band_edges_eV": 0.78}}], "clean_fault_r2SCAN": {"energy_mJ_per_m2": 33.8, "expansion_along_the_normal_ang": 0.009, "volume_for_each_site_ang3": 22.92}, "perfect_crystal_r2SCAN": {"space_group": "Fd-3m (227)", "unstrained_cell_to_which_the_indices_refer": {"a_ang": 5.68, "b_ang": 5.68, "c_ang": 5.68, "alpha": 90.0, "beta": 90.0, "gamma": 90.0}, "bulk_modulus_at_fixed_shape_and_sites_GPa": 73, "unstrained_gap_on_its_own_denser_mesh_eV": 0.37}, "structures_r2SCAN": {"about": "The atoms are those nearest the guest, in Å from it, with z along the fault's normal.", "cell_ang": [[12.049, -6.957, 0.0], [0.0, 13.913, 0.0], [0.0, 0.0, 32.812]], "at_a_height_of_0.0_ang": ["Ag 0.000 0.000 0.000", "Ge 0.002 -2.389 1.282", "Ge 0.003 -2.388 -1.289", "Ge 2.070 1.197 1.281", "Ge -2.070 1.198 1.282", "Ge -2.068 1.198 -1.288", "Ge 2.070 1.197 -1.289", "Ge -2.028 -1.170 2.094", "Ge 2.030 -1.170 2.095", "Ge -0.001 2.345 2.094", "Ge -2.027 -1.169 -2.101", "Ge 2.031 -1.170 -2.102", "Ge 0.000 2.345 -2.102"], "at_the_reference": ["Ag 0.000 0.000 0.000", "Ge 0.000 0.007 -2.597", "Ge -2.122 -1.220 0.883", "Ge 2.123 -1.220 0.883", "Ge -0.001 2.454 0.881", "Ge -2.047 -1.176 -1.660", "Ge 2.049 -1.176 -1.660", "Ge 0.000 2.371 -1.661", "Ge 0.001 -2.357 1.691", "Ge -2.045 1.187 1.691", "Ge 2.046 1.186 1.691"]}, "run_times": ["r²SCAN relaxation of the perfect crystal, in VASP (2 atoms): 169 s on 16 vCPUs (AMD EPYC).", "r²SCAN relaxation of a fault, with single points of it and of the perfect crystal, in VASP (20 atoms): 282 s on 32 vCPUs (AMD EPYC).", "a search of a guest's sites and forms on the learned potential PET-MAD (240 atoms): 202 s on 16 vCPUs (AMD EPYC).", "r²SCAN runs of the wide cell without a guest, in VASP, 2 runs (240 atoms): 818 to 3,998 s each on 32 vCPUs (AMD EPYC).", "r²SCAN relaxation and single point of a guest at one site, in VASP, 16 runs (241 atoms): 2,159 to 7,975 s each on 32 vCPUs (AMD EPYC, Intel Xeon).", "HSE06 single points on r²SCAN's structures, in VASP, 2 runs (241 atoms): 4,272 to 4,431 s each on 32 vCPUs (AMD EPYC).", "PBEsol search for the perfect crystal's volume, in VASP (2 atoms): 15 s on 16 vCPUs (AMD EPYC).", "PBEsol single points on r²SCAN's structures, in VASP, 2 runs (241 atoms): 450 to 2,619 s each on 32 vCPUs (AMD EPYC)."]}